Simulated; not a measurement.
{"formula": "ZrMn2Al10", "space_group": "Cmcm", "property": "orbital make-up of the electronic states", "method": {"name": "r²SCAN, with Löwdin's projections of the states", "program": "our DFT code", "known_error": "In our tests on 61 crystals, our DFT code and VASP agreed within 0.05 eV on a centre and 1 point on a share nine times in ten, but another choice of orbitals often changes a share by 10 to 60% of itself, and typically moves a centre by 0.1 eV, or by 0.3 for an early metal's d and 0.7 for a metal's p."}, "notes": ["Our DFT code projects the states on free atoms' orbitals, made orthogonal by Löwdin's method, and our own script averages over energy, so counts and shares are approximate.", "A shell's centre is the mean energy of the middle 80% of its filled states, over all its element's atoms, and its marks are the means around their 10% and 90% points. Its count includes its share of the bonds, so a formally empty shell has one too.", "Energies are from the Fermi level, and states are counted down to −12 eV, or −17 for Zr 4d and Al 3p. A shell may have gaps between its marks, so its centre is a mean and needn't be a level. Weight in a distant band can pull a mark far out, and the centre too.", "Densities of states are of both spins, and are converged to about 5%, except beside narrow peaks and in dips. Those at the Fermi level are averaged over about 0.1 eV, so beside a steep edge they take in its tail.", "The rest of the states lies in shells that aren't named, such as most elements' outer s, or in no orbital, as between the atoms. Most metals' empty p shells aren't projected on, so their neighbours' counts and shares take in part of that weight.", "The remaining notes are on the crystal's structure and ground state.", "r²SCAN can give a metal moments that are too large, or that the real one lacks, and can choose the wrong order."], "values": {"filled_shells": {"Zr 4d": {"electrons_per_atom": 3.1, "centre_eV": -2.18, "lower_mark_eV": -5.5, "upper_mark_eV": -0.3}, "Mn 3d": {"electrons_per_atom": 6.1, "centre_eV": -2.09, "lower_mark_eV": -4.1, "upper_mark_eV": -0.6}, "Al 3p": {"electrons_per_atom": 2.2, "centre_eV": -4.12, "lower_mark_eV": -8.4, "upper_mark_eV": -1.0}}, "states_at_the_fermi_level_per_eV_per_atom": 0.48, "mean_states_per_eV_per_atom_in_ranges_from_the_fermi_level": {"−1.5 to 0 eV": 0.51, "−0.3 to 0 eV": 0.43, "0 to 0.3 eV": 0.51, "0 to 1.5 eV": 0.44}, "shares_at_the_fermi_level_percent": {"Mn 3d": 35, "Al 3p": 33, "Zr 4d": 17, "the rest": 15}, "states_at_the_fermi_level_per_eV_per_atom_of_its_element": {"Zr 4d": 1.09, "Mn 3d": 1.1, "Al 3p": 0.21}}, "structure": {"cell": {"a": 8.892, "b": 10.131, "c": 8.923}, "sites": [["Zr", "4c", 0, 0.1364, 0.25], ["Mn", "8d", 0.25, 0.25, 0], ["Al", "8e", 0.2286, 0, 0], ["Al", "8f", 0, 0.1456, 0.5954], ["Al", "8f", 0, 0.3721, 0.0404], ["Al", "8g", 0.1545, 0.6308, 0.25], ["Al", "8g", 0.2239, 0.363, 0.25]], "relaxed_in": "r²SCAN", "starting_structure": "a guess, made by putting other elements into a known structure and scaling its cell"}, "ground_state": {"method": "r²SCAN", "program": "our DFT code", "energy_above_hull_meV_per_atom": 55, "magnetic_order": "antiferromagnetic"}, "notes_on_the_results": {"notes": ["Within 1.5 eV of the Fermi level the density of states, per eV and atom and averaged over about 0.1 eV, is highest (0.63) at −1.20 eV. Within 1.5 eV of the Fermi level it is lowest (0.35) at +1.00 eV."]}, "run_times": {"this_property": ["Our DFT code, r²SCAN single point with density of states (52 atoms, 4×4×4 k-mesh, 448-point k-mesh for the density of states, spin-polarised): 8.6 min on 16 vCPUs (Intel Xeon)."]}}